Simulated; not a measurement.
{"series": "Adsorption of single atoms on fluorinated anatase TiO₂(101), with 5.2 terminal F and 5.2 bridging F per nm²", "what_changes": "the element", "about": "These values are gathered from the members' own records, and the series may have further members that aren't given here. A pair of members is compared in the methods that have both. The methods disagree on it if two put it in opposite orders, each by more than any stated margin, and it's otherwise too close to tell if one is within that margin. Signs are counted likewise. A percentage is null where the mean size is within the margin. Agreement between methods doesn't show that they're right.", "quantities": [{"quantity": "adsorption energy, in eV", "methods_and_checks": ["Plane-wave PAW DFT, with one adsorbate in a periodic slab's cell. A learned potential proposed the poses, r²SCAN+rVV10 relaxed the best, and the other functionals took its lowest structure, which they relaxed again on metals and left as it was elsewhere, so another form may be lower in them. Each value is for the lowest structure found in which the adsorbate stays whole, counted from the clean slab and the free adsorbate, and is negative for binding. A member that reacted in every start, or in effect in its lowest structure, is missing. Reactions weren't searched for and no barrier was calculated, so a member with no remark on a lower product may be only metastable too. Members can also differ in their cell, as each one's coverage shows, and unlike surfaces in their slab's thickness and in how fully they're ended."], "members": [{"member": "H", "note": "0.9 per nm²; H bonded to the surface's O at 0.98 Å, reaching below the outermost atoms; this state may have a partly filled band, so its energy may depend more than usual on the coverage; its class is unchecked against measurements; its own record has a doubt", "r²SCAN+rVV10": -2.23, "rev-vdW-DF2": -2.36, "RPBE-D3": -2.25, "HSE06-D3": -1.95}, {"member": "N", "note": "0.9 per nm²; N bonded to the surface's Ti at 2.01 Å, with 1 Ti–O bond of the slab opened, reaching below the outermost atoms; its class is unchecked against measurements", "r²SCAN+rVV10": -1.03, "rev-vdW-DF2": -1.42, "RPBE-D3": -1.18, "HSE06-D3": -0.92, "ωB97M-V": -0.71}, {"member": "O", "note": "0.9 per nm²; O bonded to the surface's Ti at 2.11 Å, reaching below the outermost atoms; its class is unchecked against measurements", "r²SCAN+rVV10": -1.68, "rev-vdW-DF2": -1.98, "RPBE-D3": -1.46, "HSE06-D3": -1.27, "ωB97M-V": -1.37}, {"member": "F", "note": "0.9 per nm²; F bonded to the surface's Ti at 2.02 Å, reaching below the outermost atoms; its class is unchecked against measurements", "r²SCAN+rVV10": -0.81, "rev-vdW-DF2": -0.89, "RPBE-D3": -0.44, "HSE06-D3": -0.3, "ωB97M-V": -0.38}, {"member": "Cl", "note": "0.9 per nm²; no bond to the surface; its class is unchecked against measurements", "r²SCAN+rVV10": -0.18, "rev-vdW-DF2": -0.15, "RPBE-D3": -0.14, "HSE06-D3": -0.19, "ωB97M-V": -0.1}], "agreement": {"margin": 0.05, "all methods": {"on_each_member's_sign": {"agree": 5, "disagree": 0}, "on_each_pair's_order": {"agree": 10, "disagree": 0}}, "rev-vdW-DF2 against r²SCAN+rVV10": {"on_each_member's_sign": {"agree": 5, "disagree": 0}, "on_each_pair's_order": {"agree": 10, "disagree": 0}, "mean_difference": -0.174, "mean_absolute_difference_as_percent_of_the_mean_size": 15.7, "mean_absolute_difference_in_changes_between_members_as_percent_of_their_mean_size": 21.3}, "RPBE-D3 against r²SCAN+rVV10": {"on_each_member's_sign": {"agree": 5, "disagree": 0}, "on_each_pair's_order": {"agree": 10, "disagree": 0}, "mean_difference": 0.092, "mean_absolute_difference_as_percent_of_the_mean_size": 13.5, "mean_absolute_difference_in_changes_between_members_as_percent_of_their_mean_size": 25.8}, "HSE06-D3 against r²SCAN+rVV10": {"on_each_member's_sign": {"agree": 5, "disagree": 0}, "on_each_pair's_order": {"agree": 10, "disagree": 0}, "mean_difference": 0.26, "mean_absolute_difference_as_percent_of_the_mean_size": 22.3, "mean_absolute_difference_in_changes_between_members_as_percent_of_their_mean_size": 27.0}, "ωB97M-V against r²SCAN+rVV10": {"on_each_member's_sign": {"agree": 4, "disagree": 0}, "on_each_pair's_order": {"agree": 6, "disagree": 0}, "mean_difference": 0.285, "mean_absolute_difference_as_percent_of_the_mean_size": 30.8, "mean_absolute_difference_in_changes_between_members_as_percent_of_their_mean_size": 22.5}}}]}